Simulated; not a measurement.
{"formula": "BaSrTi2O6", "space_group": "Fm-3m", "property": "the gap and the moments in a hybrid functional", "method": {"name": "a hybrid functional, starting from the crystal as relaxed in r²SCAN", "program": "dft", "settings": {"hybrid": "r2SCAN0"}, "run_in": "r²SCAN0", "as_run": ["The DFT code calculated the crystal as relaxed in r²SCAN, with no atom moved, in r²SCAN0, which has 25% exact exchange at every range, with the rest of exchange and correlation from r²SCAN."], "in_general": "Bands and any moments are made self-consistent in the hybrid from the ground state's magnetic order, with atoms held and without spin–orbit coupling. The less a crystal screens, the more exact exchange it needs. In our tests against 125 nonmagnetic solids' measured gaps, HSE06 was mostly nearer where PBE0 gave under 5 eV, which averaged 0.5 too wide. PBE0 was nearer above. Beyond 6.5 eV both fell short. The DFT code gives the levels and the moments, and our own scripts find the band edges among them.", "caveats": ["The real crystal has Ba and Sr at random. This is an ordered cubic model of it, in which they alternate."]}, "notes": ["The DFT code calculated the crystal as relaxed in r²SCAN, with no atom moved, in r²SCAN0, which has 25% exact exchange at every range, with the rest of exchange and correlation from r²SCAN."], "values": {"band_gap_by_r²SCAN0_in_eV": 4.32}, "structure": {"cell": {"a": 7.905}, "sites": [["Ba", "4a", 0, 0, 0], ["Sr", "4b", 0.5, 0.5, 0.5], ["Ti", "8c", 0.25, 0.25, 0.25], ["O", "24d", 0, 0.25, 0.25]], "relaxed_in": "r²SCAN", "starting_structure": "a guess, made by putting Sr on some of the Ba sites of a supercell of BaTiO3"}, "notes_on_the_results": {"notes": ["Band gap (r²SCAN0): 4.32 eV, direct, at Γ. r²SCAN's own gap is 2.21 eV, and direct."]}, "run_times": {"this_calculation": ["r²SCAN0 single point (10 atoms, 4×4×4 k-mesh): 12 s on 16 vCPUs (Intel Xeon)."]}}